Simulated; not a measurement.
{"material": "amorphous Si₇₂La₂₃Al₅ oxynitride with 31% N", "family": "silicate, aluminate and oxynitride glasses", "design": {"Al": 5, "Mg": 0, "Sr": 0, "La": 23, "Y": 0, "Sc": 0, "Ta": 0, "Ti": 0, "nitrogen": 31}, "nominal_atomic_percent": {"Si": 27.58, "La": 8.81, "Al": 1.92, "O": 42.57, "N": 19.12}, "method": "One small cell of this glass, which a learned potential quenched from the melt. r²SCAN in the DFT code relaxed the atoms without spin, in a cell whose volume the potential had set, and HSE06 was run on the result. A gap lies between a cell's highest filled and lowest empty levels at Γ, so tail and defect states count. The formation energy is from the elements' crystals and O₂ and N₂ molecules, with no correction. The quench is many orders of magnitude faster than any real melt's, and the glass has no hydrogen or pores, so a deposited film may be denser or lighter. This composition may crystallise, unmix or lose nitrogen when it is really melted.", "check_against_measurements": "None of these values has been checked against measurements.", "atoms_in_the_cell": {"Al": 2, "La": 7, "N": 15, "O": 35, "Si": 22}, "shows_crystalline_order": false, "formation_energy_ev_per_atom": -2.487, "r2scan_gap_ev": 3.015, "hse06_gap_ev": 4.016, "relaxation": {"converged": true, "steps": 12, "energy_change_ev": -0.227, "largest_force_left_ev_per_angstrom": 0.047}, "structure_from_the_learned_potential": {"cubic_cell_side_angstrom": 10.293, "positions_angstrom": {"Al": [[7.215, 4.628, 8.97], [9.08, 1.083, 8.583]], "La": [[10.034, 7.309, 6.82], [7.808, 3.976, 4.723], [3.266, 3.479, 0.993], [7.89, 8.722, 0.1], [5.062, 1.444, 7.229], [9.598, 7.171, 2.962], [3.351, 8.066, 8.523]], "N": [[2.521, 3.526, 8.953], [6.466, 9.894, 6.639], [1.159, 5.741, 1.566], [2.869, 9.426, 3.898], [9.218, 0.543, 6.768], [10.143, 3.043, 5.981], [10.165, 2.598, 8.799], [8.808, 4.888, 2.207], [9.755, 7.687, 0.604], [7.465, 0.746, 1.343], [0.782, 5.018, 7.219], [7.143, 3.539, 0.185], [7.839, 0.112, 4.22], [4.964, 1.881, 0.102], [2.213, 0.932, 9.997]], "O": [[7.005, 2.589, 3.281], [3.94, 9.979, 1.469], [2.187, 8.421, 6.617], [5.481, 7.24, 7.095], [0.638, 7.978, 4.7], [6.271, 5.534, 2.194], [4.906, 5.161, 5.464], [0.549, 0.174, 1.692], [7.276, 7.842, 5.127], [7.021, 2.103, 6.063], [9.719, 5.613, 5.176], [7.612, 8.264, 2.538], [7.975, 7.86, 7.738], [2.351, 4.512, 5.221], [4.496, 9.914, 9.079], [0.573, 4.075, 3.648], [5.844, 4.612, 7.861], [1.602, 6.345, 9.235], [4.33, 7.533, 2.224], [9.471, 1.799, 3.117], [1.574, 1.329, 7.375], [9.984, 10.122, 9.506], [3.459, 5.759, 7.633], [7.436, 5.985, 10.147], [7.382, 1.214, 9.077], [2.157, 1.723, 3.027], [4.199, 5.54, 0.486], [0.688, 3.004, 1.399], [1.079, 0.691, 4.998], [5.464, 9.299, 3.655], [1.8, 8.523, 0.137], [8.459, 4.503, 7.723], [3.136, 6.939, 4.677], [3.728, 1.385, 5.32], [3.905, 5.035, 3.04]], "Si": [[7.018, 8.959, 3.876], [1.545, 2.131, 8.82], [0.678, 4.445, 5.284], [7.696, 0.593, 5.909], [0.935, 6.943, 0.389], [4.722, 6.007, 1.918], [2.595, 0.792, 4.364], [4.133, 9.051, 2.791], [0.166, 4.466, 2.106], [2.096, 5.005, 8.292], [0.331, 1.382, 6.247], [2.217, 8.259, 4.975], [0.611, 1.659, 2.392], [3.968, 0.525, 0.056], [3.517, 5.392, 4.581], [7.462, 4.915, 1.166], [7.879, 1.277, 2.888], [1.008, 10.006, 0.192], [6.736, 1.853, 0.236], [4.986, 5.654, 7.026], [6.787, 8.261, 6.696], [9.903, 3.775, 7.582]]}}, "structure_relaxed_by_dft": {"cubic_cell_side_angstrom": 10.293, "positions_angstrom": {"Al": [[7.217, 4.634, 8.998], [9.046, 1.094, 8.604]], "La": [[10.099, 7.24, 6.914], [7.681, 4.05, 4.8], [3.245, 3.515, 1.001], [7.889, 8.777, 0.138], [5.044, 1.406, 7.205], [9.628, 7.172, 3.0], [3.433, 8.019, 8.608]], "N": [[2.489, 3.549, 8.997], [6.476, 9.862, 6.655], [1.179, 5.707, 1.46], [2.866, 9.405, 3.9], [9.208, 0.558, 6.801], [10.099, 3.03, 5.937], [10.149, 2.59, 8.785], [8.832, 4.912, 2.182], [9.732, 7.674, 0.628], [7.444, 0.779, 1.393], [0.775, 4.966, 7.228], [7.152, 3.547, 0.211], [7.826, 0.13, 4.246], [4.953, 1.891, 0.162], [2.211, 0.937, 9.954]], "O": [[7.086, 2.635, 3.348], [3.903, 9.949, 1.423], [2.346, 8.486, 6.67], [5.469, 7.209, 7.086], [0.714, 7.919, 4.814], [6.284, 5.551, 2.21], [4.898, 5.094, 5.49], [0.562, 0.172, 1.639], [7.176, 7.841, 5.045], [7.016, 2.086, 6.098], [9.7, 5.604, 5.178], [7.643, 8.285, 2.514], [7.984, 7.753, 7.616], [2.328, 4.52, 5.231], [4.482, 9.935, 9.08], [0.622, 4.138, 3.594], [5.842, 4.606, 7.877], [1.582, 6.392, 9.171], [4.339, 7.544, 2.221], [9.513, 1.775, 3.116], [1.604, 1.385, 7.337], [9.986, 10.112, 9.478], [3.45, 5.734, 7.634], [7.407, 6.004, 10.15], [7.351, 1.21, 9.111], [2.137, 1.699, 3.03], [4.228, 5.568, 0.493], [0.69, 2.989, 1.369], [1.052, 0.638, 5.013], [5.469, 9.393, 3.566], [1.785, 8.519, 0.108], [8.444, 4.484, 7.727], [3.216, 6.943, 4.739], [3.698, 1.377, 5.288], [3.916, 5.054, 3.052]], "Si": [[7.005, 9.0, 3.819], [1.538, 2.144, 8.806], [0.639, 4.427, 5.234], [7.698, 0.581, 5.934], [0.904, 6.946, 0.351], [4.745, 6.013, 1.935], [2.552, 0.771, 4.366], [4.12, 9.064, 2.768], [0.171, 4.462, 2.054], [2.08, 5.001, 8.289], [0.319, 1.379, 6.246], [2.281, 8.254, 5.043], [0.617, 1.646, 2.349], [3.954, 0.557, 0.049], [3.514, 5.376, 4.597], [7.476, 4.938, 1.168], [7.913, 1.301, 2.921], [1.015, 10.016, 0.147], [6.727, 1.873, 0.267], [4.975, 5.624, 7.039], [6.784, 8.223, 6.636], [9.878, 3.753, 7.566]]}}, "run_times": ["a learned potential's quench at 7 K/ps in LAMMPS, 4 melts to a run, 4 runs (402 atoms): 4,635 to 4,738 s each on 4 vCPUs (AMD EPYC).", "a learned potential's quench of 6 small cells in LAMMPS (78 atoms): 272 s on 4 vCPUs (AMD EPYC).", "r²SCAN relaxation, 6 runs (78 to 81 atoms): 37 to 182 s each on 16 vCPUs (AMD EPYC, Intel Xeon).", "r²SCAN single point, 6 runs (78 to 81 atoms): 7 to 21 s each on 16 vCPUs (AMD EPYC, Intel Xeon).", "HSE06 single point, 6 runs (78 to 81 atoms): 13 to 23 s each on 16 vCPUs (AMD EPYC, Intel Xeon)."]}